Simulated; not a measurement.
{"formula": "NaSr2AlAs3", "space_group": "C2/m", "property": "effective masses", "method": {"name": "r²SCAN+rVV10 without spin–orbit coupling or phonons, as the bare bands' conductivity masses, averaged over each edge's carriers at 300 K", "program": "The DFT code and BoltzTraP2 26.3.1"}, "notes": ["A carrier's mass is the harmonic mean over directions.", "The distance to the next band is the least at one k-point, among the states within 0.1 eV of the edge.", "Values are capped at 50 mₑ. A heavier mass is only rough, and the interpolation's noise can make it far too light.", "Coordinates of k are in the reciprocal axes of the conventional cell."], "caution": "Some of these results are doubtful; see the notes after them.", "values": {"electron_mass_mₑ": 0.42, "electron_masses_by_direction_mₑ": {"along a": 0.17, "along b": 0.84, "normal to the ab plane": "over 50"}, "electron_density_of_states_mass_mₑ": 1.0, "effective_density_of_conduction_states_at_300_K_per_cm3": 2.6e+19, "conduction_bottom_at": "zone-boundary point k = (1, 0, 0)", "distance_to_the_next_conduction_band_eV": 1.23, "hole_mass_mₑ": 0.52, "hole_masses_by_direction_mₑ": {"along b": 0.26, "along a": 0.53, "normal to the ab plane": 30}, "hole_density_of_states_mass_mₑ": 0.96, "effective_density_of_valence_states_at_300_K_per_cm3": 2.4e+19, "valence_top_at": "zone-boundary point k = (1, 0, 0)", "distance_to_the_next_valence_band_eV": 0.11}, "structure": {"cell": {"a": 13.752, "b": 9.285, "c": 11.744, "beta": 106.72}, "sites": [["Na", "4g", 0, 0.2008, 0], ["Na", "4i", 0.1448, 0, 0.2336], ["Sr", "4e", 0.25, 0.25, 0], ["Sr", "4f", 0.25, 0.25, 0.5], ["Sr", "8j", 0.0298, 0.2766, 0.6852], ["Al", "4i", 0.1987, 0, 0.7333], ["Al", "4i", 0.4101, 0, 0.883], ["As", "4i", 0.0888, 0, 0.8641], ["As", "4i", 0.0923, 0, 0.5096], ["As", "4i", 0.4059, 0, 0.4846], ["As", "4i", 0.408, 0, 0.0975], ["As", "8j", 0.1824, 0.2918, 0.2279]], "relaxed_in": "r²SCAN+rVV10", "starting_structure": "a guess, made by putting other elements into another crystal's structure, and relaxing or resizing it with learned potentials"}, "ground_state": {"method": "r²SCAN+rVV10", "program": "dft", "energy_above_hull_meV_per_atom": 0, "magnetic_order": "none"}, "notes_on_the_results": {"notes": ["Electrons, whose edge lies at the zone-boundary point k = (1, 0, 0): 0.17 mₑ along a, 0.84 along b and 54 normal to the ab plane, with a harmonic mean of 0.42. Their density-of-states mass, with all bands and valleys, is 1.02 mₑ. At the edge's own wavevector, the next band lies 1.38 eV higher. Among the states within 0.1 eV of the edge, that vertical distance falls to about 1.23 eV.", "The gap of these bands, 0.25 eV, is well under HSE06's with spin–orbit coupling, 0.60, so a light band's mass is probably too light.", "The remaining notes are on the crystal's structure and ground state.", "In r²SCAN+rVV10, a gap as narrow as this crystal's is often half the real one, or less."], "on_the_method": {"known_error": "These bands' gap is far from HSE06's, which our tests don't cover, and a light band's mass can then be off by a factor of two or more."}}, "run_times": {"this_property": ["r²SCAN+rVV10 single point with band energies, 6 runs (28 atoms, 30 k-points): from 25 s (bands at 24 k-points) to 3.5 min (bands at 320 k-points) on 16 vCPUs, summing to 11 min.", "BoltzTraP2, band interpolation and Boltzmann transport (28 atoms, 3 bands, 690 irreducible k-points): 11 s on 4 vCPUs (AMD EPYC).", "Together these used 2.9 vCPU-hours."]}}